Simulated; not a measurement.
{"series": "The Σ5 (001) twist boundary in C11b crystals", "what_changes": "the crystal", "about": "These values are gathered from the members' own records, and the series may have further members that aren't given here. A pair of members is compared in the methods that have both. The methods disagree on it if two put it in opposite orders, each by more than any stated margin, and it's otherwise too close to tell if one is within that margin. Signs are counted likewise. A percentage is null where the mean size is within the margin. Agreement between methods doesn't show that they're right.", "quantities": [{"quantity": "the boundary's energy, in J/m²"}, {"quantity": "the work of separation, in J/m²"}, {"quantity": "the excess volume, in Å³/Å²", "methods_and_checks": ["DFT at 0 K in the DFT code, on the lowest form that a search with potentials found, but for any that was set aside. r²SCAN relaxed it, and PBEsol and RPBE are single points, scaled to their own bulk volumes. The boundary has the crystal's own composition. The parted faces keep the boundary's repeat, with no larger reconstruction, and may keep part of the boundary. A larger repeat or a further search may find a weaker cut. Our energies of conducting compounds' boundaries have no lab check, as we found no usable measurement."], "members": [{"member": "MoSi2", "r²SCAN": 0.25}, {"member": "WSi2", "note": "Few or none of the search's random starts led straight to this form, so a lower one may well exist. ", "r²SCAN": 0.56}]}]}